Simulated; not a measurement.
{"material": "Pa-3 MgSe₂(100) on F-43m GaN(100)", "family": "junctions of semiconductors and insulators", "design": {"substrate": "GaN F-43m", "film": "MgSe2", "fit": 1}, "method": "One abrupt interface between two stoichiometric slabs in vacuum, at 0 K, with the film strained to the substrate. Each crystal was relaxed beforehand in r²SCAN+rVV10 in VASP. The learned potential PET-MAD ranked its faces and endings, and with D3 chose the arrangement, and but for a ferromagnet set the film's thinning and inner displacements and each slab's far face, which DFT holds as they are. r²SCAN+rVV10 in our DFT code (PAW, 480 eV, dipole correction) relaxed up to 6 Å on each side of the interface, and the same atoms of each slab alone, for up to three pairs of endings. The values are those of the pair with the highest work of separation less what its two cuts cost in the potential. Band edges are those of the unstrained bulk crystals in HSE06, plus any spin–orbit shift from r²SCAN in VASP, lined up by the atoms' potentials in each slab's middle, and followed to the interface along any field there.", "check_against_measurements": {"summary": "The valence offsets were compared with published measurements on 103 pairs, whatever face was measured, and the conduction offsets on 40, many of them derived from measured gaps. They were 0.91 and 0.93 eV off (root mean square). Half of the valence offsets were within 0.38 eV, but 19 missed by over 1 eV, and the worst by 3.9 eV. Sorted afterwards, those with a face that is said to be made neutral by a partly filled plane, or with a warning of a field, did no better than predicting no change, and those with a gap of over 6 eV were about 1.2 eV off. The work and the dipole are unchecked. About a fifth of the library was added after this comparison: most of its magnets, ordered alloys and semimetals, every crystal of over 24 atoms, and those with Pr, Nd or a noble gas.", "properties": {"valence offset": {"bar": "missed, with a mean error in a change of 0.92 eV, against a bar of 0.35 and 1.76 for predicting no change", "least_change_taken_as_resolved": "0.95 eV"}, "conduction offset": {"bar": "missed, with a mean error in a change of 0.70 eV, against a bar of 0.35 and 1.42 for predicting no change", "least_change_taken_as_resolved": "0.95 eV"}}}, "known_limit": "Where a line on other endings gives only their values, their warnings weren't printed. Such an ending may have a field, charge in its bands, next to no gap or rearranged atoms, as about half of those in a test of junctions did. Our DFT code often warns that a k-mesh, which is shifted off Γ, lacks the crystal's symmetry. For 107 bulk crystals with that warning, the HSE06 gaps were within 0.1 eV of VASP's. Its effect on the slabs is untested.", "warnings": ["Nothing tests whether the two crystals would react, or whether this interface could be grown. Other faces, endings or oxygen contents can give very different values."], "caution": "Some of these results are doubtful; see the notes after them.", "substrate": {"formula": "GaN", "space_group": "F-43m", "lattice_lengths_A": [4.497, 4.497, 4.497], "face": "(100)", "cells_in_the_ending": 2, "outer_planes_before_relaxing": "N, Ga₂ at 1.1 Å, N₂ at 2.2 Å", "hse06_gap_eV": 3.0, "spin_orbit_coupling_included": true, "bare_ionisation_energy_eV": 9.23, "bare_electron_affinity_eV": 6.22}, "film": {"formula": "MgSe2", "space_group": "Pa-3", "lattice_lengths_A": [6.441, 6.441, 6.441], "face": "(100)", "cells_in_the_ending": 1, "outer_planes_before_relaxing": "Se₂, Mg₂ at 0.7 Å, Se₂ at 1.4 Å", "hse06_gap_eV": 2.67, "spin_orbit_coupling_included": true, "bare_ionisation_energy_eV": 5.95, "bare_electron_affinity_eV": 3.28}, "fit": "1 cell of MgSe₂(100) on 4 of GaN(100), with [001] along [01-1], in 40.4 Å² and 108 atoms; the film is strained by −1.3% and −1.3% in the plane and +1.0% along its normal", "values": {"valence_offset_eV": 1.67, "conduction_offset_eV": 1.33, "work_of_separation_J_per_m2": 2.59, "shortest_distance_across_A": 2.06, "interface_dipole_eV": -1.61, "alignment": "staggered (type II), with the lower conduction edge in GaN and the higher valence edge in MgSe₂"}, "standard_errors": {}, "definitions": {"valence_offset_eV": "The film's valence edge less the substrate's.", "conduction_offset_eV": "The film's conduction edge less the substrate's.", "work_of_separation_J_per_m2": "The energy to part the interface into two relaxed slabs, with the film still strained.", "shortest_distance_across_A": "The shortest distance between an atom of the substrate and one of the film.", "interface_dipole_eV": "How far joining raises the film's levels against the substrate's, from where a common vacuum level puts them."}, "search": ["the learned potential PET-MAD, with D3's dispersion, relaxed 32 placings of 2 pairs of endings, and has a work of separation of 2.38 J/m² for this one", "GaN(100) is made neutral by a partly filled outer plane, and ends, before relaxing and in 2 cells of its face, in N, Ga₂ at 1.1 Å, N₂ at 2.2 Å", "MgSe₂ ends, before relaxing and in one cell of its face, in Se₂, Mg₂ at 0.7 Å, Se₂ at 1.4 Å"], "other_endings": ["in the same DFT with GaN ending in Ga, N₂ at 1.1 Å, Ga₂ at 2.2 Å, which ranks 0.79 J/m² behind: valence offset +0.50 eV, conduction offset +0.17 eV, dipole +1.01 eV and work of separation 1.43 J/m²"], "bonding": "shortest distance across 2.06 Å (Mg–N, the film's atom first); contacts within 1.17 times their covalent radii and 0.7 Å of both atoms' shortest: Mg–N 4.9 per nm² at 2.06 Å, Se–N 2.5 per nm² at 2.23 Å, Se–Ga 9.9 per nm² at 2.47–2.48 Å", "structure": {"cell_A": [[0.0, 6.359, 0.0], [-6.359, 0.0, 0.0], [0.0, 0.0, 53.76]], "symbols": "N Ga Ga N N Ga Ga N N Ga Ga N N Ga Ga N N Ga Ga N N Ga Ga N N Ga Ga N N Ga Ga N N Ga Ga N N Ga Ga N N Ga Ga N N Ga Ga N N Ga Ga N N Ga Ga N N Ga Ga N N Ga Ga N N Ga Ga N N Ga Ga N Se Se Mg Mg Se Se Se Se Mg Mg Se Se Se Se Mg Mg Se Se Se Se Mg Mg Se Se Se Se Mg Mg Se Se Se Se Mg Mg Se Se", "substrate_atoms": 72, "positions_from_the_learned_potential_A": [[-0.06, 1.59, 7.34], [-3.17, 3.44, 8.55], [-6.35, 2.92, 8.56], [-4.77, 3.18, 9.66], [-1.59, 3.18, 9.66], [-4.75, 1.59, 10.8], [-4.79, 4.77, 10.79], [-0.0, 1.59, 11.9], [-6.36, 4.77, 11.91], [-3.18, 3.18, 13.03], [-0.0, 3.18, 13.03], [-4.77, 3.18, 14.16], [-1.59, 3.18, 14.16], [-1.59, 4.77, 15.28], [-1.59, 1.59, 15.28], [-0.0, 1.59, 16.41], [-0.0, 4.77, 16.41], [-3.18, 3.18, 17.53], [0.0, 3.18, 17.53], [-4.77, 3.18, 18.65], [-1.59, 3.18, 18.65], [-4.77, 1.59, 19.78], [-4.77, 4.77, 19.78], [0.0, 1.59, 20.9], [0.0, 4.77, 20.9], [-3.18, 3.18, 22.01], [-0.0, 3.18, 22.01], [-4.77, 3.18, 23.14], [-1.59, 3.17, 23.14], [-1.59, 4.78, 24.21], [-1.59, 1.59, 24.27], [-6.32, 1.59, 25.4], [-0.04, 4.78, 25.36], [-6.29, 6.35, 26.49], [-0.11, 3.2, 26.51], [-1.59, 2.95, 27.58], [-3.24, 4.77, 7.34], [-6.35, 0.26, 8.55], [-3.17, 6.1, 8.56], [-1.59, 6.36, 9.66], [-4.77, 0.0, 9.66], [-1.57, 4.77, 10.8], [-1.61, 1.59, 10.79], [-3.18, 4.77, 11.9], [-3.18, 1.59, 11.91], [-0.0, 6.36, 13.03], [-3.18, 6.36, 13.03], [-1.59, 6.36, 14.16], [-4.77, 6.36, 14.16], [-4.77, 1.59, 15.28], [-4.77, 4.77, 15.28], [-3.18, 4.77, 16.41], [-3.18, 1.59, 16.41], [0.0, 0.0, 17.53], [-3.18, 0.0, 17.53], [-1.59, 0.0, 18.65], [-4.77, 0.0, 18.65], [-1.59, 4.77, 19.78], [-1.59, 1.59, 19.78], [-3.18, 4.77, 20.9], [-3.18, 1.59, 20.9], [-6.36, 0.0, 22.01], [-3.18, 0.0, 22.01], [-1.59, 0.02, 23.14], [-4.77, 6.35, 23.14], [-4.77, 1.59, 24.23], [-4.77, 4.76, 24.25], [-3.14, 4.77, 25.36], [-3.22, 1.58, 25.4], [-3.06, 3.19, 26.51], [-3.27, 6.34, 26.49], [-4.77, 6.0, 27.55], [-0.93, 3.58, 46.42], [-5.48, 0.4, 46.42], [-4.91, 2.81, 45.47], [-1.49, 5.99, 45.47], [-2.29, 2.18, 45.05], [-4.11, 5.36, 45.05], [-0.91, 5.27, 43.02], [-5.49, 2.09, 43.03], [-4.76, 5.95, 42.42], [-1.65, 2.77, 42.42], [-2.29, 0.29, 41.68], [-4.11, 3.47, 41.68], [-0.93, 3.47, 39.83], [-5.47, 0.29, 39.83], [-4.79, 2.79, 39.13], [-1.61, 5.97, 39.13], [-2.29, 2.11, 38.43], [-4.11, 5.29, 38.43], [-0.93, 5.29, 36.58], [-5.47, 2.11, 36.58], [-4.79, 5.97, 35.88], [-1.61, 2.79, 35.88], [-2.29, 0.29, 35.18], [-4.11, 3.47, 35.18], [-0.9, 3.48, 33.33], [-5.47, 0.27, 33.37], [-4.81, 2.76, 32.59], [-1.6, 6.02, 32.65], [-2.29, 2.14, 31.93], [-4.08, 5.28, 31.99], [-1.13, 5.22, 30.13], [-5.16, 2.11, 30.1], [-5.06, 6.09, 29.67], [-1.24, 2.77, 29.54], [-1.61, 0.48, 28.31], [-4.74, 4.04, 28.13]], "relaxed_positions_A": [[-0.06, 1.59, 7.34], [-3.17, 3.44, 8.55], [-6.35, 2.92, 8.56], [-4.77, 3.18, 9.66], [-1.59, 3.18, 9.66], [-4.75, 1.59, 10.8], [-4.79, 4.77, 10.79], [-0.0, 1.59, 11.9], [-6.36, 4.77, 11.91], [-3.18, 3.18, 13.03], [0.0, 3.18, 13.03], [-4.77, 3.18, 14.16], [-1.59, 3.18, 14.16], [-1.59, 4.77, 15.28], [-1.59, 1.59, 15.28], [0.0, 1.59, 16.41], [0.0, 4.77, 16.41], [-3.18, 3.18, 17.53], [0.0, 3.18, 17.53], [-4.77, 3.18, 18.65], [-1.59, 3.18, 18.65], [-4.77, 1.59, 19.78], [-4.77, 4.77, 19.78], [0.0, 1.59, 20.9], [0.0, 4.77, 20.9], [-3.18, 3.18, 22.02], [-0.0, 3.18, 22.02], [-4.77, 3.19, 23.14], [-1.59, 3.17, 23.14], [-1.59, 4.77, 24.24], [-1.59, 1.58, 24.28], [-6.32, 1.6, 25.38], [-0.04, 4.78, 25.38], [-6.26, 6.37, 26.51], [-0.1, 3.19, 26.52], [-1.59, 2.85, 27.58], [-3.24, 4.77, 7.34], [-6.35, 0.26, 8.55], [-3.17, 6.1, 8.56], [-1.59, 6.36, 9.66], [-4.77, 0.0, 9.66], [-1.57, 4.77, 10.8], [-1.61, 1.59, 10.79], [-3.18, 4.77, 11.9], [-3.18, 1.59, 11.91], [0.0, 6.36, 13.03], [-3.18, 6.36, 13.03], [-1.59, 6.36, 14.16], [-4.77, 6.36, 14.16], [-4.77, 1.59, 15.28], [-4.77, 4.77, 15.28], [-3.18, 4.77, 16.41], [-3.18, 1.59, 16.41], [0.0, 0.0, 17.53], [-3.18, 0.0, 17.53], [-1.59, 0.0, 18.65], [-4.77, 0.0, 18.65], [-1.59, 4.77, 19.78], [-1.59, 1.59, 19.78], [-3.18, 4.77, 20.9], [-3.18, 1.59, 20.9], [-6.36, -0.0, 22.02], [-3.18, -0.0, 22.02], [-1.59, 0.01, 23.14], [-4.77, 6.35, 23.14], [-4.77, 1.59, 24.24], [-4.77, 4.77, 24.28], [-3.14, 4.77, 25.38], [-3.21, 1.59, 25.38], [-3.08, 3.18, 26.52], [-3.28, 6.36, 26.51], [-4.77, 6.03, 27.58], [-0.91, 3.62, 46.45], [-5.46, 0.44, 46.45], [-4.89, 2.85, 45.5], [-1.47, 6.03, 45.5], [-2.27, 2.21, 45.09], [-4.09, 5.4, 45.08], [-0.89, 5.3, 43.06], [-5.47, 2.13, 43.06], [-4.73, 5.99, 42.45], [-1.63, 2.81, 42.46], [-2.27, 0.33, 41.72], [-4.09, 3.51, 41.72], [-0.91, 3.51, 39.86], [-5.45, 0.33, 39.86], [-4.77, 2.83, 39.16], [-1.59, 6.01, 39.16], [-2.27, 2.15, 38.47], [-4.09, 5.33, 38.47], [-0.91, 5.33, 36.61], [-5.45, 2.15, 36.61], [-4.77, 6.01, 35.91], [-1.59, 2.83, 35.91], [-2.27, 0.33, 35.21], [-4.09, 3.51, 35.21], [-0.9, 3.51, 33.36], [-5.46, 0.33, 33.36], [-4.77, 2.84, 32.65], [-1.58, 6.02, 32.65], [-2.28, 2.15, 31.98], [-4.08, 5.33, 31.98], [-1.15, 5.3, 30.11], [-5.21, 2.12, 30.11], [-5.06, 6.08, 29.62], [-1.3, 2.9, 29.62], [-1.6, 0.7, 28.19], [-4.76, 3.88, 28.19]], "largest_force_eV_per_A": 0.075}, "notes_on_the_results": {"warnings": ["Alone, the slab of GaN has states deep in its gap, as a face that isn't fully reconstructed does. Its bare levels, the dipole and the work may therefore be far from a real surface's."]}, "run_times": ["structure search with the learned potential PET-MAD and D3 (108 atoms): 238 s on 16 vCPUs (AMD EPYC).", "r²SCAN+rVV10 potentials and edges of a bulk crystal in our DFT code, 2 runs (2 to 12 atoms): 6 to 12 s each on 16 vCPUs (AMD EPYC, Intel Xeon).", "HSE06 band edges of a bulk crystal in our DFT code, 2 runs (2 to 12 atoms): 4 to 14 s each on 16 vCPUs (AMD EPYC).", "r²SCAN+rVV10 relaxation of a slab in our DFT code, 5 runs (36 to 108 atoms): 64 to 1,129 s each on 16 vCPUs (AMD EPYC, Intel Xeon).", "r²SCAN+rVV10 single point of a slab in our DFT code, 5 runs (36 to 108 atoms): 47 to 207 s each on 16 vCPUs (AMD EPYC, Intel Xeon)."]}